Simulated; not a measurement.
{"formula": "CsTcF6", "space_group": "R-3m", "property": "orbital make-up of the electronic states", "method": {"name": "r²SCAN, with Löwdin's projections of the states", "program": "our DFT code", "known_error": "In our tests on 61 crystals, our DFT code and VASP agreed within 0.05 eV on a centre and 1 point on a share nine times in ten, but another choice of orbitals often changes a share by 10 to 60% of itself, and typically moves a centre by 0.1 eV, or by 0.3 for an early metal's d and 0.7 for a metal's p."}, "notes": ["Our DFT code projects the states on free atoms' orbitals, made orthogonal by Löwdin's method, and our own script averages over energy, so counts and shares are approximate.", "A shell's centre is the mean energy of the middle 80% of its filled states, over all its element's atoms, and its marks are the means around their 10% and 90% points. Its count includes its share of the bonds, so a formally empty shell has one too.", "What a shell has below the lowest energy that is counted, as in the 2s bands of N, O and F, is left out, so its count can be short.", "Energies are from the valence-band top, and states are counted down to −12 eV, or −17 for Cs 5p. A shell may have gaps between its marks, so its centre is a mean and needn't be a level. Weight in a distant band can pull a mark far out, and the centre too.", "The shares of the highest filled and the lowest empty state are means over any states that are degenerate with them. Those within 0.3 eV can differ, since a flatter band nearby can outweigh that state.", "The rest of the states lies in shells that aren't named, such as most elements' outer s, or in no orbital, as between the atoms. Most metals' empty p shells aren't projected on, so their neighbours' counts and shares take in part of that weight.", "The empty d shell of Cs isn't projected on, so the other atoms' shares take in part of that weight.", "These states are calculated without spin–orbit coupling, which would split Cs 5p.", "The remaining notes are on the crystal's structure and ground state.", "r²SCAN can choose the wrong magnetic order, or give one to a crystal that really has none."], "caution": "The crystal's structure or ground state is in some doubt; see the notes after the results.", "structure": {"cell": {"a": 8.014, "c": 7.992}, "sites": [["Cs", "3a", 0, 0, 0], ["Tc", "3b", 0, 0, 0.5], ["F", "18h", 0.11, 0.89, 0.6366]], "relaxed_in": "r²SCAN", "starting_structure": "a guess, made by putting other elements into another crystal's structure, and relaxing or resizing it with learned potentials"}, "values": {"filled_shells": {"Cs 5p": {"electrons_per_atom": 6.0, "centre_eV": -5.83, "lower_mark_eV": -6.6, "upper_mark_eV": -4.5}, "Tc 4d": {"electrons_per_atom": 4.2, "centre_eV": -4.68, "lower_mark_eV": -6.9, "upper_mark_eV": -0.1}, "F 2p": {"electrons_per_atom": 5.5, "centre_eV": -4.07, "lower_mark_eV": -6.3, "upper_mark_eV": -2.9}}, "shares_within_0.3_eV_of_the_valence_band_top_percent": {"Tc 4d": 58, "F 2p": 40, "the rest": 2}, "shares_within_0.3_eV_of_the_conduction_band_bottom_percent": {"Tc 4d": 63, "F 2p": 36, "the rest": 2}, "shares_of_the_highest_filled_state_percent": {"Tc 4d": 57, "F 2p": 42, "the rest": 1}, "shares_of_the_lowest_empty_state_percent": {"Tc 4d": 63, "F 2p": 34, "the rest": 3}, "other_spins_edge_below_the_valence_band_top_eV": 2.65, "other_spins_edge_above_the_conduction_band_bottom_eV": 0.93, "top_and_bottom_have_opposite_spins": false}, "ground_state": {"method": "r²SCAN", "program": "our DFT code", "energy_above_hull_meV_per_atom": 0, "magnetic_order": "ferromagnetic", "kind_of_order_is_decided_in_this_method": false}, "notes_on_the_results": {"notes": ["The highest energy at which Cs 5p holds most of the states is −6.07 eV, with no empty range between that and the next filled states.", "The remaining notes are on the crystal's structure and ground state.", "The magnetic order is undecided, since the lowest states are too close to rank with confidence.", "A distortion to a lower symmetry shifts atoms by up to 0.03 Å, which is averaged out in the structure that is given.", "Without a U, the gap in r²SCAN of a compound with moments on an open d shell can be several times too narrow."]}, "run_times": {"this_property": ["Our DFT code, r²SCAN single point with density of states (8 atoms, 6×6×6 k-mesh, 11×11×11 k-mesh for the density of states, spin-polarised): 53 s on 16 vCPUs (Intel Xeon)."]}}